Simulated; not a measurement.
{"material": "P-3c1 Mg₄Nb₂O₉(0001) on Pnma Cs₂S(001)", "family": "junctions of semiconductors and insulators", "design": {"substrate": "Cs2S", "film": "Mg4Nb2O9", "fit": 1}, "method": "One abrupt interface between two stoichiometric slabs in vacuum, at 0 K, with the film strained to the substrate. Indices are on the axes of each space group's standard setting. Each crystal was relaxed beforehand in r²SCAN+rVV10 in VASP. The learned potential PET-MAD ranked its faces and endings, and with D3 chose the arrangement, and but for magnetic metals and some other magnets set the film's thinning and inner displacements and each slab's far face, which DFT holds as they are. r²SCAN+rVV10 in our DFT code (PAW, 480 eV, dipole correction) relaxed up to 6 Å on each side of the interface, and the same atoms of each slab alone, for up to three pairs of endings. The values are those of the pair with the highest work of separation less the cost of its two cuts, which is the potential's less what the bare slabs gain in DFT. Band edges are those of the unstrained bulk crystals in HSE06, plus any spin–orbit shift from r²SCAN in VASP, lined up by the atoms' potentials in each slab's middle, and followed to the interface along any field there.", "check_against_measurements": {"summary": "The valence offsets were compared with published measurements on 103 pairs, whatever face was measured, and the conduction offsets on 40, many of them derived from measured gaps. They were 0.91 and 0.93 eV off (root mean square). Half of the valence offsets were within 0.38 eV, but 19 missed by over 1 eV, and the worst by 3.9 eV. Sorted afterwards, those with a face that is said to be made neutral by a partly filled plane, or with a warning of a field, did no better than predicting no change, and those with a gap of over 6 eV were about 1.2 eV off. The work and the dipole are unchecked. About a fifth of the library was added after this comparison: most of its magnets, ordered alloys and semimetals, every crystal of over 24 atoms, and those with Pr, Nd or a noble gas.", "properties": {"valence offset": {"bar": "missed, with a mean error in a change of 0.92 eV, against a bar of 0.35 and 1.76 for predicting no change", "least_change_taken_as_resolved": "0.95 eV"}, "conduction offset": {"bar": "missed, with a mean error in a change of 0.70 eV, against a bar of 0.35 and 1.42 for predicting no change", "least_change_taken_as_resolved": "0.95 eV"}}}, "warnings": ["Only those faces of Mg₄Nb₂O₉ that have small cells were tried, so it may have one of lower energy.", "Nothing tests how far the two crystals would react in time, or whether this interface could be grown. Other faces, endings or oxygen contents can give very different values."], "caution": "Some of these results are doubtful; see the notes after them.", "substrate": {"formula": "Cs2S", "space_group": "Pnma", "lattice_lengths_A": [8.469, 5.354, 10.415], "face": "(001)", "cells_in_the_ending": 1, "outer_planes_before_relaxing": "Cs, S at 0.7 Å, Cs at 1.1 Å, Cs at 2.6 Å", "on_the_relaxed_bare_face": "each element's outermost atom lies at a depth of 0.0 Å for Cs and 0.9 Å for S", "hse06_gap_eV": 3.22, "r2scan_rvv10_gap_without_spin_orbit_coupling_eV": 2.75, "spin_orbit_coupling_included": true, "bare_ionisation_energy_eV": 3.38, "bare_electron_affinity_eV": 0.16}, "film": {"formula": "Mg4Nb2O9", "space_group": "P-3c1", "lattice_lengths_A": [5.138, 5.138, 13.939], "face": "(0001)", "cells_in_the_ending": 1, "outer_planes_before_relaxing": "Mg, O₃ at 0.9 Å, Nb at 1.7 Å, Mg at 2.4 Å", "on_the_relaxed_bare_face": "each element's outermost atom lies at a depth of 0.0 Å for Mg, 0.5 Å for O and 1.3 Å for Nb", "note": "The lattice lengths are the unstrained crystal's, and the bare levels the strained film's.", "hse06_gap_eV": 5.25, "r2scan_rvv10_gap_without_spin_orbit_coupling_eV": 4.14, "spin_orbit_coupling_included": true, "bare_ionisation_energy_eV": 7.39, "bare_electron_affinity_eV": 2.14}, "fit": "2 cells of Mg₄Nb₂O₉(0001) on 1 of Cs₂S(001), with [11-20] along [010], in 45.3 Å² and 114 atoms; the film is strained by +4.2% and −4.8% in the plane and +0.5% along its normal", "values": {"valence_offset_eV": -3.3, "conduction_offset_eV": -1.27, "work_of_separation_J_per_m2": 1.23, "shortest_distance_across_A": 2.34, "interface_dipole_eV": 0.7, "alignment": "staggered (type II), with the lower conduction edge in Mg₄Nb₂O₉ and the higher valence edge in Cs₂S"}, "standard_errors": {}, "definitions": {"valence_offset_eV": "The film's valence edge less the substrate's.", "conduction_offset_eV": "The film's conduction edge less the substrate's.", "work_of_separation_J_per_m2": "The energy to part the interface into two relaxed slabs, with the film still strained.", "shortest_distance_across_A": "The shortest distance between an atom of the substrate and one of the film.", "interface_dipole_eV": "How far joining raises the film's levels against the substrate's, from where a common vacuum level puts them."}, "search": ["the learned potential PET-MAD, with D3's dispersion, relaxed 32 placings, and has a work of separation of 1.33 J/m² for this one", "Cs₂S ends, before relaxing and in one cell of its face, in Cs, S at 0.7 Å, Cs at 1.1 Å, Cs at 2.6 Å", "Mg₄Nb₂O₉ ends, before relaxing and in one cell of its face, in Mg, O₃ at 0.9 Å, Nb at 1.7 Å, Mg at 2.4 Å"], "other_endings": [], "bonding": "shortest distance across 2.34 Å (Mg–S, the film's atom first); contacts within 1.17 times their covalent radii and 0.7 Å of both atoms' shortest: Mg–S 2.2 per nm² at 2.34 Å, O–Cs 13.2 per nm² at 2.96–3.60 Å", "structure": {"cell_A": [[5.354, 0.0, 0.0], [0.0, 8.469, 0.0], [0.0, 0.0, 53.76]], "symbols": "Cs S Cs Cs S Cs Cs S Cs Cs S Cs Cs S Cs Cs S Cs Cs S Cs Cs S Cs Mg O O O Nb Mg O O O Mg Nb O O O Mg Mg O O O Nb Mg O O O Mg Nb O O O Mg Mg O O O Nb Mg O O O Mg Nb O O O Mg Mg O O O Nb Mg O O O Mg Nb O O O Mg Mg O O O Nb Mg O O O Mg Nb O O O Mg Mg O O O Nb Mg O O O Mg Nb O O O Mg", "substrate_atoms": 24, "positions_from_the_learned_potential_A": [[1.34, 0.33, 6.56], [4.01, 2.08, 7.48], [4.02, 5.47, 7.42], [1.34, 3.07, 9.27], [1.34, 6.48, 9.45], [4.02, 0.19, 10.29], [4.02, 4.45, 11.82], [1.34, 2.18, 12.48], [1.34, 7.21, 12.88], [4.02, 1.26, 14.4], [4.02, 6.29, 14.8], [1.34, 4.02, 15.46], [1.34, 8.25, 17.02], [4.02, 2.05, 17.69], [4.02, 5.49, 18.09], [1.34, 2.98, 19.61], [1.34, 6.42, 20.01], [4.02, 0.22, 20.67], [4.0, 4.28, 22.21], [1.32, 2.13, 22.85], [1.32, 7.34, 23.26], [4.03, 1.18, 25.49], [4.0, 6.22, 24.97], [1.33, 4.19, 25.65], [3.87, 0.48, 47.2], [2.79, 1.99, 46.87], [0.14, 3.22, 46.81], [0.35, 0.58, 46.83], [3.79, 3.31, 46.01], [1.08, 1.97, 45.44], [1.87, 0.39, 44.49], [4.53, 2.08, 44.52], [2.25, 3.36, 44.53], [3.74, 0.48, 43.64], [3.78, 3.4, 43.0], [0.06, 0.5, 42.18], [2.85, 7.71, 42.2], [2.98, 1.89, 42.18], [1.1, 1.95, 41.23], [3.73, 0.56, 40.78], [4.77, 2.01, 39.83], [1.98, 3.26, 39.81], [1.85, 0.61, 39.82], [3.73, 3.34, 39.01], [1.09, 2.01, 38.33], [2.97, 2.11, 37.51], [0.29, 0.39, 37.49], [5.25, 3.37, 37.5], [3.77, 0.5, 36.68], [3.72, 3.4, 35.99], [2.09, 0.5, 35.18], [4.66, 7.71, 35.19], [4.53, 1.89, 35.18], [1.05, 1.95, 34.22], [3.77, 0.56, 33.78], [2.73, 2.01, 32.83], [0.17, 3.26, 32.8], [0.3, 0.61, 32.82], [3.8, 3.35, 31.99], [1.1, 2.01, 31.52], [1.85, 0.53, 30.38], [4.64, 2.13, 30.48], [2.18, 3.31, 30.41], [3.82, 0.52, 29.5], [3.83, 3.5, 28.94], [0.17, 0.51, 28.17], [2.86, 7.73, 28.16], [3.03, 2.0, 28.18], [1.23, 1.97, 28.93], [1.19, 4.71, 47.2], [0.12, 6.23, 46.87], [2.82, 7.46, 46.81], [3.02, 4.81, 46.83], [1.12, 7.55, 46.01], [3.76, 6.21, 45.44], [4.55, 4.62, 44.49], [1.86, 6.31, 44.52], [4.92, 7.59, 44.53], [1.07, 4.71, 43.64], [1.11, 7.64, 43.0], [2.73, 4.73, 42.18], [0.17, 3.48, 42.2], [0.3, 6.13, 42.18], [3.78, 6.18, 41.23], [1.05, 4.79, 40.78], [2.09, 6.24, 39.83], [4.66, 7.5, 39.81], [4.53, 4.85, 39.82], [1.05, 7.57, 39.01], [3.77, 6.24, 38.33], [0.29, 6.35, 37.51], [2.97, 4.63, 37.49], [2.57, 7.6, 37.5], [1.09, 4.73, 36.68], [1.05, 7.64, 35.99], [4.77, 4.73, 35.18], [1.98, 3.48, 35.19], [1.85, 6.13, 35.18], [3.73, 6.18, 34.22], [1.1, 4.79, 33.78], [0.06, 6.24, 32.83], [2.85, 7.5, 32.8], [2.98, 4.85, 32.82], [1.08, 7.56, 31.98], [3.74, 6.3, 31.34], [4.5, 4.66, 30.52], [1.88, 6.38, 30.5], [4.97, 7.62, 30.5], [1.08, 4.8, 29.58], [1.16, 7.58, 28.91], [2.86, 4.85, 28.15], [0.21, 3.46, 28.24], [0.29, 6.12, 28.18], [3.89, 6.31, 27.32]], "relaxed_positions_A": [[1.34, 0.33, 6.56], [4.01, 2.08, 7.48], [4.02, 5.47, 7.42], [1.34, 3.07, 9.27], [1.34, 6.48, 9.45], [4.02, 0.19, 10.29], [4.02, 4.45, 11.82], [1.34, 2.18, 12.48], [1.34, 7.21, 12.88], [4.02, 1.26, 14.4], [4.02, 6.29, 14.8], [1.34, 4.02, 15.46], [1.34, 8.25, 17.02], [4.02, 2.05, 17.69], [4.02, 5.49, 18.09], [1.34, 2.98, 19.61], [1.34, 6.42, 20.01], [4.02, 0.22, 20.67], [4.01, 4.32, 22.15], [1.34, 2.13, 22.92], [1.32, 7.32, 23.22], [4.02, 1.22, 25.39], [4.0, 6.25, 24.97], [1.32, 4.22, 25.61], [3.87, 0.49, 47.22], [2.8, 2.01, 46.89], [0.14, 3.24, 46.83], [0.35, 0.59, 46.84], [3.8, 3.33, 46.03], [1.08, 1.99, 45.46], [1.87, 0.41, 44.51], [4.54, 2.09, 44.53], [2.25, 3.37, 44.54], [3.75, 0.49, 43.66], [3.79, 3.42, 43.02], [0.06, 0.51, 42.19], [2.85, 7.73, 42.21], [2.98, 1.91, 42.2], [1.1, 1.96, 41.24], [3.73, 0.57, 40.79], [4.77, 2.03, 39.84], [1.98, 3.28, 39.82], [1.86, 0.63, 39.84], [3.73, 3.35, 39.03], [1.1, 2.03, 38.34], [2.97, 2.13, 37.53], [0.29, 0.41, 37.51], [5.25, 3.39, 37.52], [3.77, 0.51, 36.69], [3.73, 3.42, 36.0], [2.1, 0.52, 35.19], [4.66, 7.73, 35.21], [4.53, 1.91, 35.19], [1.06, 1.97, 34.24], [3.78, 0.58, 33.79], [2.74, 2.03, 32.84], [0.18, 3.28, 32.82], [0.3, 0.63, 32.83], [3.81, 3.36, 31.98], [1.1, 2.02, 31.54], [1.85, 0.54, 30.4], [4.65, 2.14, 30.5], [2.19, 3.33, 30.42], [3.83, 0.53, 29.5], [3.84, 3.52, 28.95], [0.18, 0.52, 28.19], [2.87, 7.73, 28.19], [3.04, 2.01, 28.2], [1.24, 1.99, 28.93], [1.19, 4.73, 47.22], [0.12, 6.25, 46.89], [2.82, 7.47, 46.83], [3.03, 4.83, 46.84], [1.12, 7.56, 46.03], [3.76, 6.23, 45.46], [4.55, 4.64, 44.51], [1.86, 6.33, 44.53], [4.93, 7.61, 44.54], [1.07, 4.73, 43.66], [1.11, 7.65, 43.02], [2.74, 4.75, 42.19], [0.18, 3.5, 42.21], [0.3, 6.14, 42.2], [3.78, 6.2, 41.24], [1.06, 4.81, 40.79], [2.1, 6.26, 39.84], [4.66, 7.51, 39.82], [4.53, 4.87, 39.84], [1.05, 7.59, 39.03], [3.77, 6.26, 38.34], [0.3, 6.36, 37.53], [2.97, 4.64, 37.51], [2.57, 7.62, 37.52], [1.09, 4.75, 36.69], [1.05, 7.65, 36.0], [4.77, 4.75, 35.19], [1.98, 3.5, 35.21], [1.86, 6.14, 35.19], [3.73, 6.2, 34.24], [1.1, 4.81, 33.79], [0.06, 6.26, 32.84], [2.85, 7.51, 32.82], [2.98, 4.87, 32.83], [1.08, 7.58, 31.98], [3.74, 6.31, 31.35], [4.51, 4.68, 30.54], [1.89, 6.38, 30.52], [4.97, 7.64, 30.52], [1.1, 4.81, 29.56], [1.16, 7.6, 28.92], [2.87, 4.86, 28.16], [0.21, 3.48, 28.26], [0.29, 6.14, 28.2], [3.89, 6.33, 27.3]], "largest_force_eV_per_A": 0.043}, "notes_on_the_results": {"warnings": ["The joined cell has rearranged, moving an atom of Mg in Mg₄Nb₂O₉ by 1.7 Å, and another search could end elsewhere.", "Alone, the slab of Mg₄Nb₂O₉ has rearranged, moving an atom of Mg by 1.6 Å, much as in the joined cell. Its bare levels are that slab's, and the work is measured against it."]}, "run_times": ["structure search with the learned potential PET-MAD and D3 (114 atoms): 391 s on 16 vCPUs (AMD EPYC).", "r²SCAN+rVV10 potentials and edges of a bulk crystal in our DFT code, 2 runs (12 to 30 atoms): 8 to 11 s each on 16 vCPUs (AMD EPYC).", "HSE06 band edges of a bulk crystal in our DFT code (12 atoms): 7 s on 16 vCPUs (AMD EPYC).", "HSE06 band edges of a bulk crystal in our DFT code (30 atoms): 11 s on 60 vCPUs (AMD EPYC).", "r²SCAN+rVV10 relaxation of a slab in our DFT code, 3 runs (24 to 114 atoms): 29 to 179 s each on 16 vCPUs (AMD EPYC).", "r²SCAN+rVV10 single point of a slab in our DFT code, 3 runs (24 to 114 atoms): 15 to 164 s each on 16 vCPUs (AMD EPYC, Intel Xeon)."]}